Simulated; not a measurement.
{"property": "local vibrational modes of a defect", "host": "4H-SiC", "formula": "SiC", "defect": "Mg on a site of Si paired with P on a site of C", "symbol": "Mg_Si–P_C", "charge": "0", "space_group_of_the_host": "P6_3mc", "series": ["Local modes of Mg on a site of Si paired with another defect, in 4H-SiC", "Local modes of Mg_Si–P_C in 4H-SiC, by charge", "Local modes of Mg_Si–P_C(0) across hosts"], "method": "Every value is calculated by DFT, and not measured, in the plane-wave PAW program VASP 6.6.1, and is in the meta-GGA r²SCAN unless it's under another method's name. The cell has 96 sites, on the lattice of r²SCAN in our DFT code, with one mean-value k-point, a cutoff of 500 eV and the PAW files C_GW_new, Mg, P_GW and Si. Each run began with a rough one in PBEsol. The form and spin that it starts from were the lowest at this charge in HSE06, in a search of many sites, shapes and spins in our DFT code, on an earlier build, in which this charge is stable for some Fermi levels. That leaves out states whose carrier spreads into the host's bands. Such a search misses a lower form in about 4% of cases. r²SCAN relaxed that start, and moved the light atom (Mg#1) by ±0.02 Å along three axes. The other force constants began as the perfect supercell's in r²SCAN, with guessed springs for new bonds. Those that a local mode needs were then calculated, by further moves along it, until at least 95% of it lay along calculated moves. That analysis is by our own code. To compare methods, the screened hybrid HSE06 and the GGAs PBEsol and RPBE were each set to relax the defect in that cell, and to move it there along the highest of those modes, up to three (only the highest of a degenerate set), allowing for a small change in their shape. All keep that one lattice. Each method's own would change its values. There is no dispersion term, spin–orbit coupling, temperature or zero-point expansion of the lattice.", "lab_check": "For modes of heavier atoms, r²SCAN passed a check against 45 measured lines in semiconductors, with none in an oxide. It found no mode for one. Its harmonic values of the rest were 2.0% off on average and 9% at worst, and its changes between defects in one host were 8% off, with the right sign in 269 of the 270 that were over 3%. HSE06 was about 2% off, and PBEsol and RPBE 3 to 4% too low. Over both H and heavier atoms, 45 isotope shifts were 4.6% off. Most of the measured lines were read in abstracts, reviews and tables, and no mode in a gap of the host's bands was among them.", "known_error": "In 95 defects in oxides, nitrides and other crystals with wide gaps, a cell of about twice this size changed local modes by 0.5% on average and 2.6% at most, but for one that relaxed otherwise. A 2×2×2 k-mesh changed those of about 120 defects by 0.2% on average and 3% at most. Harder PAW files at 950 eV changed 115 defects' modes by 0.5% on average and 7% at most. Moving every atom changed three defects' by at most 0.2%. A mode near a band's edge can count as local in one cell and not in another, and one can be missed if it's weakly localised, above all in a gap, or if it lies mostly on a displaced neighbour. Under 1,000 cm⁻¹ HSE06's values, which come from its forces, are now and then rough. ", "definitions": "A local mode here lies outside the perfect crystal's phonon bands (over 1% above their top, or in a gap and 2.5% clear of them), and has at least 30% of its kinetic energy on the light atoms and their neighbours. The defect's other atoms may have modes of their own, which are given apart, and only where they were calculated and lie over 2% above the bands. The point group is that of the atoms within about 3 Å of the defect, to 0.05 Å. Modes that it makes degenerate are given as one, at their mean, since the cell's shape and its k-points can split them, and can lower the point group too. Wavenumbers are harmonic unless they're called anharmonic, and are for each element's commonest isotope. Whether a mode shows in infrared absorption or Raman scattering isn't calculated. A light atom's force constants and own wavenumbers are with every other atom held, along its three principal axes, and aren't lines of a spectrum. Its quartiles are those of the wavenumbers among which its kinetic energy along that axis is shared once all atoms move. Inside the host's bands these are rough, since they rest mostly on the perfect crystal's force constants, and are no sharp lines. A small v is a vacancy.", "structure_in_r²SCAN": {"shape": "One Mg lies 0.57 Å from a 4-fold site of Si, with 4 C at 2.02 to 2.52 Å and 1 P at 2.33 Å. One P lies on a 4-fold site of C, with 3 Si at 2.13 to 2.15 Å and 1 Mg at 2.33 Å. Those two atoms are 2.33 Å apart.", "point_group": "Cs, but within 0.15 Å of C3v", "atoms_Å": {"Mg#1": "0.000 0.000 0.000", "C#2": "-1.760 0.989 -0.151", "C#3": "1.766 0.988 -0.156", "C#4": "0.003 -2.102 -0.150", "P#5": "0.002 -0.060 2.330", "C#6": "0.001 -0.018 -2.522", "Si#7": "-1.616 0.905 -1.959"}, "largest_force_left_eV/Å": 0.006}, "electrons_in_r²SCAN": {"net_spin_μB": 1, "moments_in_the_atoms'_spheres_μB": {"C#4": 0.32}, "least_gap_within_one_spin_at_the_k_point_eV": 0.37, "energies_of_other_net_spins_above_it_unrelaxed_eV": {"3 μB": 2.74}}, "top_of_the_host's_phonon_bands_in_r²SCAN": "956 cm⁻¹, from the force constants of a perfect cell of 160 sites. Those lack the long-range field of the longest longitudinal optical waves, which may lie higher, or in a gap. Without that field a gap among the optical bands can also close, and a mode in it then isn't listed.", "local_modes": [{"r²SCAN_wavenumber_cm⁻¹": 970, "degeneracy": 1, "lies": "1% above the host's phonon bands, but so near them that the longest longitudinal optical waves, which the cell lacks, may reach it", "motion": "It's mostly a motion of other atoms, with under a tenth of its kinetic energy on Mg#1.", "shares_of_its_kinetic_energy": {"C#2": 0.35, "C#3": 0.27}, "moves_for_a_longest_of_1": {"C#2": "-0.66 -0.67 0.34", "C#3": "0.60 -0.50 0.39", "C#6": "-0.01 -0.09 -0.06", "Si#7": "0.05 0.04 -0.06"}, "changes_of_bonds_with_those_moves": {"Mg#1–C#2": 0.23, "Mg#1–C#3": 0.26}, "by_method_cm⁻¹": {"r²SCAN": 970, "HSE06": 978, "PBEsol": 943, "RPBE": 950}, "methods'_range_as_%_of_their_mean": 3.6}, {"r²SCAN_wavenumber_cm⁻¹": 719, "degeneracy": 1, "lies": "in the gap between the host's phonon bands, from 627 to 740 cm⁻¹", "shares_of_its_kinetic_energy": {"C#2": 0.32, "C#3": 0.25, "Mg#1": 0.13, "C#6": 0.04, "Si#7": 0.04}, "moves_for_a_longest_of_1": {"Mg#1": "0.44 -0.03 0.01", "C#2": "-0.72 0.43 -0.55", "C#3": "-0.64 -0.38 0.47", "C#4": "-0.04 0.03 0.06", "C#6": "-0.34 0.01 0.11", "Si#7": "0.07 -0.02 0.21"}, "changes_of_bonds_with_those_moves": {"Mg#1–C#2": 1.28, "Mg#1–C#3": -1.14, "Mg#1–C#6": -0.11}, "isotopes_in_r²SCAN": [{"change": "²⁶Mg in place of ²⁴Mg at Mg#1", "wavenumber_cm⁻¹": 716, "shift_cm⁻¹": -3.4}], "by_method_cm⁻¹": {"r²SCAN": 719, "HSE06": 721, "PBEsol": 694, "RPBE": 701}, "methods'_range_as_%_of_their_mean": 3.8}, {"r²SCAN_wavenumber_cm⁻¹": 703, "degeneracy": 1, "lies": "in the gap between the host's phonon bands, from 627 to 740 cm⁻¹", "motion": "It's mostly a motion of other atoms, with under a tenth of its kinetic energy on Mg#1.", "shares_of_its_kinetic_energy": {"C#6": 0.67, "Si#7": 0.06, "C#2": 0.03}, "moves_for_a_longest_of_1": {"Mg#1": "0.07 -0.02 0.01", "C#2": "-0.15 0.07 -0.12", "C#3": "-0.06 -0.02 0.06", "C#6": "0.99 -0.09 0.05", "Si#7": "-0.18 0.06 0.06"}, "changes_of_bonds_with_those_moves": {"Mg#1–C#2": 0.24, "Mg#1–C#3": -0.12}, "isotopes_in_r²SCAN": [{"change": "¹³C in place of ¹²C at C#6", "wavenumber_cm⁻¹": 684, "shift_cm⁻¹": -19.5}], "by_method_cm⁻¹": {"r²SCAN": 703, "HSE06": 711, "PBEsol": 701, "RPBE": 705}, "methods'_range_as_%_of_their_mean": 1.4}, {"r²SCAN_wavenumber_cm⁻¹": 695, "degeneracy": 1, "lies": "in the gap between the host's phonon bands, from 627 to 740 cm⁻¹", "motion": "It's mostly a motion of other atoms, with under a tenth of its kinetic energy on Mg#1.", "shares_of_its_kinetic_energy": {"C#3": 0.29, "C#2": 0.18, "C#6": 0.17, "Mg#1": 0.05, "C#4": 0.05}, "moves_for_a_longest_of_1": {"Mg#1": "-0.05 -0.28 0.07", "C#2": "-0.59 0.37 -0.34", "C#3": "0.76 0.48 -0.45", "C#4": "0.01 0.30 0.27", "C#6": "-0.11 -0.02 0.76", "Si#7": "0.07 -0.03 0.12"}, "changes_of_bonds_with_those_moves": {"Mg#1–C#2": 0.82, "Mg#1–C#3": 1.11, "Mg#1–C#4": -0.6, "Mg#1–C#6": -0.69}, "isotopes_in_r²SCAN": [{"change": "²⁶Mg in place of ²⁴Mg at Mg#1", "wavenumber_cm⁻¹": 694, "shift_cm⁻¹": -1.3}]}], "light_atoms_in_r²SCAN": [{"atom": "Mg#1", "neighbours_Å": {"C#2": 2.024, "C#3": 2.03, "C#4": 2.107, "P#5": 2.331, "C#6": 2.522}, "principal_axes": [{"axis": "-0.99 0.10 -0.03", "force_constant_eV/Å²": 18.0, "own_wavenumber_cm⁻¹": 451, "quartiles_cm⁻¹": [250, 360, 550]}, {"axis": "0.11 0.92 -0.37", "force_constant_eV/Å²": 13.6, "own_wavenumber_cm⁻¹": 392, "quartiles_cm⁻¹": [240, 320, 470]}, {"axis": "0.01 0.37 0.93", "force_constant_eV/Å²": 12.1, "own_wavenumber_cm⁻¹": 371, "quartiles_cm⁻¹": [190, 370, 470]}]}], "bonds_by_method_Å": {"mean from Mg#1 to C#2 and C#3": {"r²SCAN": 2.027, "HSE06": 2.026, "PBEsol": 2.045, "RPBE": 2.043}}, "host_crystal": {"primitive_cell_Å": ["3.0779 0.0000 0.0000", "-1.5390 2.6655 0.0000", "0.0000 0.0000 10.0772"], "supercell_matrices": {"96 sites": [[4, 2, 0], [-2, 2, 0], [1, 2, 1]]}}, "run_times": ["r²SCAN relaxation, force constants and local modes, in VASP, in the small cell (96 atoms): 16,217 s on 16 vCPUs (Intel Xeon).", "HSE06 relaxation and displacements, in VASP, in the small cell (96 atoms): 2,993 s on 32 vCPUs (AMD EPYC).", "PBEsol relaxation and displacements, in VASP, in the small cell (96 atoms): 725 s on 16 vCPUs (AMD EPYC).", "RPBE relaxation and displacements, in VASP, in the small cell (96 atoms): 713 s on 16 vCPUs (Intel Xeon).", "r²SCAN single point at another spin, in VASP, in the small cell (96 atoms): 175 s on 16 vCPUs (Intel Xeon)."]}